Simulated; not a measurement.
{"material": "Pnma ZrGe(110) on Fm-3m LiBr(100)", "family": "metals on semiconductors and insulators", "design": {"substrate": "LiBr", "film": "ZrGe", "fit": 1}, "method": "One abrupt interface between two stoichiometric slabs in vacuum, at 0 K, with the film strained to the substrate. Indices are on the axes of each space group's standard setting. Each crystal was relaxed beforehand in r²SCAN+rVV10 in VASP. The learned potential PET-MAD ranked its faces and endings, and with D3 chose the arrangement, and but for magnetic metals and some other magnets set the film's thinning and inner displacements and each slab's far face, which DFT holds as they are. r²SCAN+rVV10 in our DFT code (PAW, 480 eV, dipole correction) relaxed up to 6 Å on each side of the interface, and the same atoms of each slab alone, for up to three pairs of endings. The values are those of the pair with the highest work of separation less the cost of its two cuts, which is the potential's less what the bare slabs gain in DFT. Band edges are those of the unstrained bulk crystals in HSE06, plus any spin–orbit shift from r²SCAN in VASP, lined up by the atoms' potentials in each slab's middle, and followed to the interface along any field there.", "check_against_measurements": {"summary": "The barriers were compared with published measurements on 249 pairs, whatever face was measured and with a pair's two barriers related by its measured gap, and were 0.45 eV off for electrons and 0.53 for holes (root mean square), with the largest misses on wide gaps. Their differences between two substrates under one metal beat predicting none, though for electrons only narrowly without the gaps of over 5 eV, but those between two metals on one substrate didn't: they were 0.44 eV off against 0.38, though 70% of those measured at 0.2 eV or more had the right sign. The works were compared with those of 62 pairs, mostly from liquid drops on ceramics or glass and then raised by 28% (the median by which the solid metals' calculated surface energies exceed their liquids' measured surface tensions), and were 0.76 J/m² too high on average, most of all on nitrides, SiC and diamond, and their differences were worse than predicting none (1.04 against 0.54 J/m²). The dipole is unchecked. Where two metals' barriers were calculated to differ by 0.65 eV or more, the measured difference was typically a third of that, so a ranking of metals is the calculation's, and may not hold in real contacts. The 25 electron barriers that were calculated at 0.6 eV or less, with 1.5 eV or more for holes, were 0.5 eV too low on average. About a fifth of the library was added after this comparison: most of its magnets, ordered alloys and semimetals, every crystal of over 24 atoms, and those with Pr, Nd or a noble gas. Eleven electron barriers with those metals, seven of them Cr's, were then 0.77 eV off, or 0.43 without Cr on BN, which was 2.2 eV too low. Three more were stopped unfinished.", "properties": {"electron barrier": {"bar": "missed, with an error in a change of substrate of 0.63 eV, against a bar of 0.40 and 1.31 for predicting no change", "least_change_taken_as_resolved": "0.65 eV"}, "hole barrier": {"bar": "missed, with an error in a change of substrate of 0.80 eV, against a bar of 0.40 and 1.71 for predicting no change", "least_change_taken_as_resolved": "0.8 eV"}}, "failed": {"a barrier's change between two metals on one substrate": "an error of 0.44 eV, against a bar of 0.40 and 0.38 for predicting no change", "work of separation": "an error in a change of 1.04 J/m², against a bar of 0.45 and 0.54 for predicting no change"}}, "known_limit": "Against measurements of liquid metals on crystals with a gap, this method's works of separation did worse than predicting no change. They are those of ideal, clean faces, and can be many times the measured ones, above all on diamond, SiC and nitrides. Our DFT code often warns that a k-mesh, which is shifted off Γ, lacks the crystal's symmetry. For 107 bulk crystals with that warning, the HSE06 gaps were within 0.1 eV of VASP's. Its effect on the slabs is untested.", "warnings": ["Nothing tests how far the two crystals would react in time, or whether this interface could be grown. Other faces, endings or oxygen contents can give very different values."], "substrate": {"formula": "LiBr", "space_group": "Fm-3m", "lattice_lengths_A": [5.442, 5.442, 5.442], "face": "(100)", "cells_in_the_ending": 1, "outer_planes_before_relaxing": "LiBr, LiBr at 2.7 Å", "on_the_relaxed_bare_face": "each element's outermost atom lies at a depth of 0.0 Å for Br and 0.2 Å for Li", "hse06_gap_eV": 6.13, "r2scan_rvv10_gap_without_spin_orbit_coupling_eV": 5.91, "spin_orbit_coupling_included": true, "bare_ionisation_energy_eV": 7.13, "bare_electron_affinity_eV": 0.99}, "film": {"formula": "ZrGe", "space_group": "Pnma", "lattice_lengths_A": [7.081, 3.903, 5.399], "face": "(110)", "cells_in_the_ending": 1, "outer_planes_before_relaxing": "Zr, Ge at 0.4 Å, Ge at 0.8 Å, Zr at 1.2 Å", "on_the_relaxed_bare_face": "each element's outermost atom lies at a depth of 0.0 Å for Zr and 0.0 Å for Ge", "note": "The lattice lengths are the unstrained crystal's, and the bare levels the strained film's.", "bare_work_function_eV": 3.71}, "fit": "2 cells of ZrGe(110) on 6 of LiBr(100), with [001] along [001], in 88.8 Å² and 140 atoms; the film is strained by +1.0% and +0.8% in the plane and −0.2% along its normal", "values": {"electron_barrier_eV": 2.34, "hole_barrier_eV": 3.79, "work_of_separation_J_per_m2": 0.42, "shortest_distance_across_A": 2.83, "interface_dipole_eV": 0.37}, "standard_errors": {}, "definitions": {"electron_barrier_eV": "The substrate's conduction edge less the Fermi level.", "hole_barrier_eV": "The Fermi level less the substrate's valence edge.", "work_of_separation_J_per_m2": "The energy to part the interface into two relaxed slabs, with the film still strained.", "shortest_distance_across_A": "The shortest distance between an atom of the substrate and one of the film.", "interface_dipole_eV": "How far joining raises the film's levels against the substrate's, from where a common vacuum level puts them."}, "search": ["the learned potential PET-MAD, with D3's dispersion, relaxed 32 placings of 2 pairs of endings, and has a work of separation of 0.64 J/m² for this one", "LiBr ends, before relaxing and in one cell of its face, in LiBr, LiBr at 2.7 Å", "ZrGe ends, before relaxing and in one cell of its face, in Zr, Ge at 0.4 Å, Ge at 0.8 Å, Zr at 1.2 Å"], "other_endings": ["in the same DFT with ZrGe ending in Ge, Zr at 0.4 Å, Zr at 0.9 Å, Ge at 1.4 Å, which ranks 0.04 J/m² behind: electron barrier 2.24 eV, hole barrier 3.89 eV, dipole +0.79 eV and work of separation 0.40 J/m², with a bare work function of 4.03 eV for ZrGe and Ge–Li nearest across (its joined cell's furthest atom, of Li, moved 1.29 Å; less sure, for a rearranged joined cell)"], "bonding": "shortest distance across 2.83 Å (Zr–Br, the film's atom first); contacts within 1.17 times their covalent radii and 0.7 Å of both atoms' shortest: Zr–Br 3.4 per nm² at 2.83–3.22 Å, Zr–Li 2.3 per nm² at 3.42–3.44 Å", "structure": {"cell_A": [[3.848, 3.848, 0.0], [-11.543, 11.543, 0.0], [0.0, 0.0, 43.2]], "symbols": "Li Br Li Br Li Br Li Br Li Br Li Br Li Br Li Br Li Br Li Br Li Br Li Br Li Br Li Br Li Br Li Br Li Br Li Br Li Br Li Br Li Br Li Br Li Br Li Br Li Br Li Br Li Br Li Br Li Br Li Br Li Br Li Br Li Br Li Br Li Br Li Br Li Br Li Br Li Br Li Br Li Br Li Br Zr Ge Ge Zr Zr Ge Ge Zr Zr Ge Ge Zr Zr Ge Ge Zr Zr Ge Ge Zr Zr Ge Ge Zr Zr Ge Ge Zr Zr Ge Ge Zr Zr Ge Ge Zr Zr Ge Ge Zr Zr Ge Ge Zr Zr Ge Ge Zr Zr Ge Ge Zr Zr Ge Ge Zr", "substrate_atoms": 84, "positions_from_the_learned_potential_A": [[-7.69, 11.54, 6.95], [-5.77, 9.62, 6.71], [-5.76, 9.63, 9.42], [-7.69, 11.54, 9.51], [-7.7, 7.7, 12.19], [-5.77, 9.62, 12.19], [-5.77, 9.62, 14.91], [-7.7, 7.7, 14.91], [-7.7, 7.7, 17.63], [-5.77, 9.62, 17.63], [-5.86, 9.54, 20.19], [-3.96, 11.48, 20.41], [-4.0, 11.17, 23.0], [-6.09, 9.42, 23.08], [-11.54, 11.54, 6.95], [-5.77, 13.46, 6.71], [-9.61, 9.63, 9.42], [-7.69, 15.39, 9.51], [-7.7, 11.54, 12.19], [-9.62, 9.62, 12.19], [-5.77, 13.47, 14.91], [-7.7, 11.54, 14.91], [-7.7, 11.54, 17.63], [-5.77, 13.47, 17.63], [-5.79, 13.46, 20.17], [-7.72, 11.53, 20.46], [-7.9, 11.75, 23.04], [-5.85, 13.43, 23.47], [-3.85, 7.7, 6.95], [-1.92, 5.77, 6.71], [-1.91, 5.78, 9.42], [-3.85, 7.69, 9.51], [-3.85, 3.85, 12.19], [-1.92, 5.77, 12.19], [-1.92, 5.77, 14.91], [-3.85, 3.85, 14.91], [-3.85, 3.85, 17.63], [-1.92, 5.77, 17.63], [-1.92, 5.78, 20.19], [-3.81, 3.84, 20.36], [-3.92, 3.96, 22.86], [-1.74, 5.69, 23.06], [-7.69, 7.7, 6.95], [-1.92, 9.62, 6.71], [-5.76, 5.78, 9.42], [-3.85, 11.54, 9.51], [-3.85, 7.7, 12.19], [-5.77, 5.77, 12.19], [-5.77, 5.77, 14.91], [-3.85, 7.7, 14.91], [-3.85, 7.7, 17.63], [-5.77, 5.77, 17.63], [-1.98, 9.59, 20.29], [-3.9, 7.65, 20.48], [-3.86, 7.47, 23.19], [-2.0, 9.49, 23.13], [0.0, 3.85, 6.95], [-9.62, 13.46, 6.71], [-9.61, 13.47, 9.42], [0.0, 3.84, 9.51], [0.0, 0.0, 12.19], [1.92, 1.92, 12.19], [1.92, 1.92, 14.91], [0.0, 0.0, 14.91], [0.0, 0.0, 17.63], [1.92, 1.92, 17.63], [1.96, 1.97, 20.25], [-11.48, 11.58, 20.44], [-11.37, 11.66, 23.04], [1.99, 2.12, 23.04], [-3.85, 3.85, 6.95], [1.93, 5.77, 6.71], [-1.91, 1.93, 9.42], [0.0, 7.69, 9.51], [0.0, 3.85, 12.19], [1.92, 5.77, 12.19], [1.92, 5.77, 14.91], [0.0, 3.85, 14.91], [0.0, 3.85, 17.63], [1.92, 5.77, 17.63], [-1.81, 2.02, 20.15], [0.1, 3.93, 20.33], [0.44, 4.13, 22.89], [-1.59, 2.25, 23.18], [-4.77, 10.98, 36.49], [-7.29, 9.66, 36.45], [-2.72, 9.29, 36.18], [-5.32, 7.86, 35.48], [-4.06, 4.65, 35.07], [-2.75, 7.07, 34.89], [-8.02, 8.48, 34.27], [-6.62, 11.06, 33.91], [-3.37, 9.8, 33.4], [-5.78, 8.57, 32.92], [-1.43, 8.01, 32.65], [-3.99, 6.59, 32.23], [-8.55, 9.14, 31.68], [-7.29, 11.56, 31.28], [-6.74, 7.17, 30.95], [-5.31, 9.78, 30.52], [-2.08, 8.53, 30.02], [-4.51, 7.26, 29.61], [-5.88, 12.54, 29.26], [-8.47, 11.1, 28.82], [-7.21, 7.87, 28.34], [-5.96, 10.3, 27.9], [-5.46, 5.93, 27.42], [-4.02, 8.47, 27.22], [-6.44, 13.0, 26.64], [-3.31, 6.02, 26.09], [-4.57, 10.96, 25.87], [-7.26, 9.69, 25.6], [1.0, 5.21, 36.49], [-1.52, 3.89, 36.45], [3.05, 3.52, 36.18], [0.45, 2.09, 35.48], [-9.83, 10.42, 35.07], [-8.52, 12.84, 34.89], [-2.25, 2.71, 34.27], [-0.85, 5.29, 33.91], [2.4, 4.03, 33.4], [-0.01, 2.8, 32.92], [-7.2, 13.78, 32.65], [-9.76, 12.37, 32.23], [-2.78, 3.37, 31.68], [-1.51, 5.79, 31.28], [-0.97, 1.4, 30.95], [0.45, 3.98, 30.49], [-7.85, 14.32, 29.98], [1.26, 1.48, 29.56], [-0.12, 6.72, 29.29], [-2.76, 5.31, 28.82], [-1.51, 1.99, 28.25], [-0.3, 4.44, 27.88], [-11.18, 11.69, 27.3], [1.76, 2.7, 27.13], [-0.82, 7.21, 26.76], [-8.85, 11.78, 26.12], [0.91, 5.17, 25.81], [-1.66, 4.0, 25.55]], "relaxed_positions_A": [[-7.69, 11.54, 6.95], [-5.77, 9.62, 6.71], [-5.76, 9.63, 9.42], [-7.69, 11.54, 9.51], [-7.7, 7.7, 12.19], [-5.77, 9.62, 12.19], [-5.77, 9.62, 14.91], [-7.7, 7.7, 14.91], [-7.7, 7.7, 17.63], [-5.77, 9.62, 17.63], [-5.83, 9.52, 20.27], [-3.93, 11.47, 20.37], [-4.03, 11.23, 23.05], [-6.06, 9.4, 23.12], [-11.54, 11.54, 6.95], [-5.77, 13.46, 6.71], [-9.61, 9.63, 9.42], [-7.69, 15.39, 9.51], [-7.7, 11.54, 12.19], [-9.62, 9.62, 12.19], [-5.77, 13.47, 14.91], [-7.7, 11.54, 14.91], [-7.7, 11.54, 17.63], [-5.77, 13.47, 17.63], [-5.77, 13.46, 20.37], [-7.7, 11.53, 20.36], [-7.83, 11.76, 23.05], [-5.82, 13.48, 23.07], [-3.85, 7.7, 6.95], [-1.92, 5.77, 6.71], [-1.91, 5.78, 9.42], [-3.85, 7.69, 9.51], [-3.85, 3.85, 12.19], [-1.92, 5.77, 12.19], [-1.92, 5.77, 14.91], [-3.85, 3.85, 14.91], [-3.85, 3.85, 17.63], [-1.92, 5.77, 17.63], [-1.94, 5.81, 20.31], [-3.82, 3.85, 20.35], [-3.94, 3.96, 22.95], [-1.77, 5.71, 23.02], [-7.69, 7.7, 6.95], [-1.92, 9.62, 6.71], [-5.76, 5.78, 9.42], [-3.85, 11.54, 9.51], [-3.85, 7.7, 12.19], [-5.77, 5.77, 12.19], [-5.77, 5.77, 14.91], [-3.85, 7.7, 14.91], [-3.85, 7.7, 17.63], [-5.77, 5.77, 17.63], [-1.97, 9.6, 20.44], [-3.89, 7.66, 20.38], [-3.77, 7.45, 23.63], [-2.0, 9.52, 23.13], [0.0, 3.85, 6.95], [-9.62, 13.46, 6.71], [-9.61, 13.47, 9.42], [0.0, 3.84, 9.51], [0.0, 0.0, 12.19], [1.92, 1.92, 12.19], [1.92, 1.92, 14.91], [0.0, 0.0, 14.91], [0.0, 0.0, 17.63], [1.92, 1.92, 17.63], [1.97, 1.98, 20.34], [-11.51, 11.63, 20.35], [-11.38, 11.63, 23.03], [2.0, 2.11, 23.01], [-3.85, 3.85, 6.95], [1.93, 5.77, 6.71], [-1.91, 1.93, 9.42], [0.0, 7.69, 9.51], [0.0, 3.85, 12.19], [1.92, 5.77, 12.19], [1.92, 5.77, 14.91], [0.0, 3.85, 14.91], [0.0, 3.85, 17.63], [1.92, 5.77, 17.63], [-1.81, 2.05, 20.26], [0.09, 3.95, 20.3], [0.4, 4.12, 22.93], [-1.61, 2.24, 23.14], [-4.8, 10.95, 36.59], [-7.32, 9.62, 36.56], [-2.75, 9.26, 36.28], [-5.35, 7.83, 35.58], [-4.09, 4.61, 35.17], [-2.78, 7.04, 35.0], [-8.05, 8.45, 34.38], [-6.65, 11.03, 34.02], [-3.4, 9.76, 33.5], [-5.81, 8.54, 33.02], [-1.46, 7.98, 32.76], [-4.02, 6.56, 32.33], [-8.58, 9.11, 31.79], [-7.32, 11.53, 31.38], [-6.77, 7.14, 31.05], [-5.34, 9.74, 30.62], [-2.1, 8.5, 30.12], [-4.53, 7.21, 29.69], [-5.91, 12.48, 29.37], [-8.5, 11.05, 28.91], [-7.2, 7.83, 28.42], [-5.95, 10.27, 28.01], [-5.47, 5.89, 27.48], [-4.03, 8.44, 27.3], [-6.5, 12.93, 26.79], [-3.28, 5.96, 26.19], [-4.62, 10.99, 25.93], [-7.21, 9.66, 25.7], [0.97, 5.17, 36.59], [-1.55, 3.85, 36.56], [3.02, 3.49, 36.28], [0.42, 2.06, 35.58], [-9.86, 10.38, 35.17], [-8.55, 12.81, 35.0], [-2.28, 2.68, 34.38], [-0.88, 5.26, 34.02], [2.37, 3.99, 33.5], [-0.04, 2.77, 33.02], [-7.23, 13.75, 32.76], [-9.79, 12.33, 32.33], [-2.8, 3.34, 31.79], [-1.54, 5.76, 31.38], [-1.0, 1.37, 31.05], [0.43, 3.94, 30.6], [-7.88, 14.28, 30.09], [1.24, 1.43, 29.65], [-0.15, 6.66, 29.38], [-2.77, 5.25, 28.92], [-1.5, 1.97, 28.36], [-0.27, 4.42, 27.98], [-11.22, 11.64, 27.38], [1.72, 2.64, 27.22], [-0.84, 7.15, 26.84], [-8.89, 11.69, 26.17], [0.92, 5.16, 25.9], [-1.63, 3.91, 25.68]], "largest_force_eV_per_A": 0.063}, "run_times": ["structure search with the learned potential PET-MAD and D3 (140 atoms): 182 s on 16 vCPUs (Intel Xeon).", "r²SCAN+rVV10 potentials and edges of a bulk crystal in our DFT code (2 atoms): 5 s on 16 vCPUs (AMD EPYC).", "HSE06 band edges of a bulk crystal in our DFT code (2 atoms): 5 s on 16 vCPUs (AMD EPYC).", "r²SCAN+rVV10 relaxation of a slab in our DFT code, 5 runs (56 to 140 atoms): 55 to 733 s each on 16 vCPUs (AMD EPYC, Intel Xeon).", "r²SCAN+rVV10 single point of a slab in our DFT code, 5 runs (56 to 140 atoms): 36 to 196 s each on 16 vCPUs (AMD EPYC, Intel Xeon)."]}